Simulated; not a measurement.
{"formula": "SiSb", "space_group": "C2/m", "property": "infrared spectrum", "method": {"name": "r²SCAN+rVV10, from the harmonic vibrations at Γ and the Born charges, with the response to a field in r²SCAN", "program": "dft", "known_error": "In our tests of r²SCAN on 200 measured infrared and Raman lines of 41 crystals, half of the frequencies were within 1.6% and nine in ten within 7%, soft ones worst, but no intensity was compared with a measurement."}, "notes": ["By symmetry, the optical modes are 12Ag + 6Bg, seen in Raman spectra alone; and 5Au + 10Bu, seen in infrared spectra alone.", "Only a few kinds of bond are examined in naming a mode's motion, so it may also stretch others.", "The lines are at their harmonic, transverse frequencies. Stability away from Γ wasn't calculated. Intensities are areas, averaged over directions and for a mole of the formula as it's written. A relative one has the largest as 100, and is null where symmetry forbids the line. Brackets give the direction of the field that is absorbed. Only the main shares of the kinetic energy are given.", "The values leave out spin–orbit coupling.", "The remaining notes are on the crystal's structure and ground state.", "Without spin–orbit coupling, a narrow gap in r²SCAN+rVV10 of a compound of Sb, Te, Hg or Tl can be too wide as well as too narrow."], "caution": "Some of these results are doubtful; see the notes after them.", "values": {"infrared_active_lines": 15, "strongest_line_cm-1": 230, "its_intensity_km_per_mol": 14.6, "total_intensity_km_per_mol": 49.1, "highest_polar_longitudinal_frequency_cm-1": 476, "lines": [{"frequency_cm-1": 48, "symmetry": "Ag", "relative_intensity": null, "raman_active": true, "kinetic_energy": "Sb 81%, Si 19%"}, {"frequency_cm-1": 48, "symmetry": "Bu (⊥ b)", "relative_intensity": 3, "raman_active": false, "kinetic_energy": "Sb 83%, Si 17%"}, {"frequency_cm-1": 52, "symmetry": "Bg", "relative_intensity": null, "raman_active": true, "kinetic_energy": "Sb 84%, Si 16%"}, {"frequency_cm-1": 66, "symmetry": "Au (∥ b)", "relative_intensity": 0, "raman_active": false, "kinetic_energy": "Sb 84%, Si 16%"}, {"frequency_cm-1": 67, "symmetry": "Ag", "relative_intensity": null, "raman_active": true, "kinetic_energy": "Sb 89%"}, {"frequency_cm-1": 71, "symmetry": "Bg", "relative_intensity": null, "raman_active": true, "kinetic_energy": "Sb 85%"}, {"frequency_cm-1": 75, "symmetry": "Bg", "relative_intensity": null, "raman_active": true, "kinetic_energy": "Sb 86%"}, {"frequency_cm-1": 82, "symmetry": "Ag", "relative_intensity": null, "raman_active": true, "kinetic_energy": "Sb 87%"}, {"frequency_cm-1": 82, "symmetry": "Au (∥ b)", "relative_intensity": 1, "raman_active": false, "kinetic_energy": "Sb 86%"}, {"frequency_cm-1": 94, "symmetry": "Ag", "relative_intensity": null, "raman_active": true, "kinetic_energy": "Sb 87%"}, {"frequency_cm-1": 114, "symmetry": "Bu (⊥ b)", "relative_intensity": 7, "raman_active": false, "kinetic_energy": "Sb 93%"}, {"frequency_cm-1": 117, "symmetry": "Bu (⊥ b)", "relative_intensity": 5, "raman_active": false, "kinetic_energy": "Sb 90%"}, {"frequency_cm-1": 121, "symmetry": "Ag", "relative_intensity": null, "raman_active": true, "kinetic_energy": "Sb 98%"}, {"frequency_cm-1": 136, "symmetry": "Bu (⊥ b)", "relative_intensity": 0, "raman_active": false, "kinetic_energy": "Sb 98%"}, {"frequency_cm-1": 139, "symmetry": "Ag", "relative_intensity": null, "raman_active": true, "kinetic_energy": "Sb 99%"}, {"frequency_cm-1": 230, "symmetry": "Bu (⊥ b)", "relative_intensity": 100, "raman_active": false, "kinetic_energy": "Si 82%, Sb 18%"}, {"frequency_cm-1": 249, "symmetry": "Ag", "relative_intensity": null, "raman_active": true, "kinetic_energy": "Si 74%, Sb 26%"}, {"frequency_cm-1": 272, "symmetry": "Bu (⊥ b)", "relative_intensity": 21, "raman_active": false, "kinetic_energy": "Si 79%, Sb 21%"}, {"frequency_cm-1": 301, "symmetry": "Au (∥ b)", "relative_intensity": 0, "raman_active": false, "kinetic_energy": "Si 84%, Sb 16%"}, {"frequency_cm-1": 306, "symmetry": "Bg", "relative_intensity": null, "raman_active": true, "kinetic_energy": "Si 84%, Sb 16%"}, {"frequency_cm-1": 312, "symmetry": "Au (∥ b)", "relative_intensity": 96, "raman_active": false, "kinetic_energy": "Si 83%, Sb 17%"}, {"frequency_cm-1": 319, "symmetry": "Bg", "relative_intensity": null, "raman_active": true, "kinetic_energy": "Si 86%"}, {"frequency_cm-1": 320, "symmetry": "Au (∥ b)", "relative_intensity": 31, "raman_active": false, "kinetic_energy": "Si 85%, Sb 15%"}, {"frequency_cm-1": 324, "symmetry": "Bg", "relative_intensity": null, "raman_active": true, "kinetic_energy": "Si 85%"}, {"frequency_cm-1": 338, "symmetry": "Bu (⊥ b)", "relative_intensity": 33, "raman_active": false, "kinetic_energy": "Si 87%"}, {"frequency_cm-1": 345, "symmetry": "Bu (⊥ b)", "relative_intensity": 11, "raman_active": false, "kinetic_energy": "Si 86%"}, {"frequency_cm-1": 347, "symmetry": "Ag", "relative_intensity": null, "raman_active": true, "kinetic_energy": "Si 89%"}, {"frequency_cm-1": 352, "symmetry": "Ag", "relative_intensity": null, "raman_active": true, "kinetic_energy": "Si 90%"}, {"frequency_cm-1": 367, "symmetry": "Ag", "relative_intensity": null, "raman_active": true, "kinetic_energy": "Si 91%"}, {"frequency_cm-1": 368, "symmetry": "Bu (⊥ b)", "relative_intensity": 22, "raman_active": false, "kinetic_energy": "Si 95%"}, {"frequency_cm-1": 459, "symmetry": "Ag", "relative_intensity": null, "raman_active": true, "kinetic_energy": "Si 99%", "motion": "stretches Si–Si"}, {"frequency_cm-1": 476, "symmetry": "Bu (⊥ b)", "relative_intensity": 4, "raman_active": false, "kinetic_energy": "Si 98%", "motion": "stretches Si–Si"}, {"frequency_cm-1": 486, "symmetry": "Ag", "relative_intensity": null, "raman_active": true, "kinetic_energy": "Si 98%", "motion": "stretches Si–Si"}]}, "structure": {"cell": {"a": 16.973, "b": 4.007, "c": 10.246, "beta": 105.28}, "sites": [["Si", "4i", 0.0622, 0, 0.0832], ["Si", "4i", 0.2675, 0, 0.7067], ["Si", "4i", 0.3685, 0, 0.5909], ["Sb", "4i", 0.0334, 0, 0.3224], ["Sb", "4i", 0.3335, 0, 0.3285], ["Sb", "4i", 0.3489, 0, 0.9593]], "relaxed_in": "r²SCAN+rVV10", "starting_structure": "a guess, made by putting other elements into a known structure and scaling its cell"}, "ground_state": {"method": "r²SCAN+rVV10", "program": "dft", "energy_above_hull_meV_per_atom": 105, "magnetic_order": "none"}, "notes_on_the_results": {"notes": ["The second strongest line, at 312 cm⁻¹, is 96% as strong as the strongest, so a small error could make them change places.", "The Born charges, as means over directions and each element's atoms, are 0.37 for Si and −0.37 for Sb. A line's dipole needn't follow from the mean Born charges, since their principal values run from −0.37 to 1.02 for Si and from −0.96 to 0.79 for Sb."]}, "run_times": {"this_property": ["r²SCAN+rVV10 finite-difference Γ-point phonons with their ground state (12 atoms, 81 k-points): 3.4 min on 16 vCPUs (Intel Xeon).", "r²SCAN DFPT permittivity and Born charges with their ground state (12 atoms, 81 k-points, 375-point k-mesh for the density and further k-points of its own for the field's response): 96 s on 16 vCPUs (AMD EPYC).", "Together these used 80 vCPU-minutes."]}}